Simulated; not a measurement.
{"reaction": "RhCp(CO) + H2 → RhH2Cp(CO)", "what": "Oxidative addition in the gas: the metal inserts into the H–H bond of H2.", "abbreviations": {"Cp": "cyclopentadienyl, C5H5"}, "about": "One reaction of two uncharged molecules in the gas. The first is a precursor for atomic layer or chemical vapour deposition, a fragment of one or the product of its earlier exchanges, and the other a co-reactant, etchant, by-product or radical that it may meet. Such reactions run where doses overlap, and are only analogues of those on a surface. The reaction was listed by rule, so the same pair may react faster in another way, and its molecules may never have been made. Each is taken as a monomer, though some, such as BH3 and many of Al's, dimerise. Formulas show which atoms are joined, and no multiple bonds.", "method": {"program": "PySCF 2.15.1, in Gaussian basis sets with density fitting. Elements beyond Kr have scalar-relativistic core potentials, and lighter ones no relativity.", "search": "The learned potential OrbMol-v2 searched each molecule's shapes, conformers and spins. It sought the path from random guesses with the bonds half made, and by drawing the free molecules together, and followed each saddle down on both sides. Isomers of one complex are taken to interconvert freely.", "structures": "The lowest few forms of each molecule and the lowest path's saddles were relaxed in ωB97X-D3(BJ), in def2-TZVP with def2-SVP on C and H. So were that path's intermediates, and the reactants' complex and the deepest one where the potential binds them by over 34 kJ/mol, in one whole spin. That functional also gave the harmonic vibrations (by finite differences), the dipoles, the Mayer bond orders and the Hirshfeld charges, whose free atoms are spherical, spin-restricted Hartree–Fock ones.", "energies": "Single points on those structures in def2-TZVPD, with no counterpoise correction. ωB97M-V is the main method, and each molecule has the spin that is lowest in it. Open shells are unrestricted, and so is a singlet saddle, pair's complex or molecule with a partly filled d shell, where ωB97X-D3(BJ) finds that lower. Those states were tested for stability only in that functional, from which the others start. The d⁰ molecules of Cr, Ru and Os were tested too, unless a doubt says otherwise, but are taken as open shells only where all four functionals prefer that by 8 kJ/mol or more, since exact exchange favours it. Other singlet molecules are restricted and untested. r²SCAN has no exact exchange, and usually puts barriers too low. Spin–orbit coupling is left out, but for the levels of free O, OH and halogen atoms, which are from separate first-order PBE0 runs in our DFT code.", "CCSD(T)": "On restricted Hartree–Fock orbitals with a frozen core, in def2-TZVPP, plus MP2's change on going to def2-QZVPP. It isn't extrapolated to a complete basis. Transition metals' outer s and p shells, and the d shells of Ga to Br and In to I, are correlated in these valence bases with no counterpoise correction, which overbinds their saddles and complexes (by up to 26 kJ/mol, or 39%, in a few tests in MP2).", "thermal_terms": "Ideal gases at 1 bar, of rigid rotors with unscaled harmonic vibrations, each in one conformer. The entropy of modes under about 100 cm⁻¹ is damped by Grimme's formula. All the methods share these terms.", "rates": "Transition-state theory from the free reactants over each saddle, with Eckart's tunnelling. That is in series with their meeting, as hard spheres 5 Å across, and with the products' parting, by detailed balance with such a meeting (or for a single product, with its falling apart at kT/h). They're forward rates, in the limit of high pressure, with any complex in a steady state. An error of 10 kJ/mol changes one eightfold at 300 °C. The shared entropies' error can be tenfold too, and isn't in the spread."}, "known_errors": ["Against measurements on small molecules, ωB97M-V missed three of our five marks. Its reaction enthalpies are off by 7 kJ/mol on average (8%) in 27 cases with no transition metal, which passed, and by 20 (24%) in 14 with one, which missed. Its 16 rates of abstraction are off threefold on average, which passed. Its 12 other rates are off twentyfold, and their changes between like cases by 106%, which missed. The worst are its only two of transition metals: Ti(NMe2)4 with NH3 is ten million times too slow, for no known reason, and Fe(CO)4 with H2, which changes spin, 20,000 times too fast. Its 20 activation energies are off by 7 kJ/mol (42%), which missed. In that order CCSD(T), which lacks that Ti case, is off by 6%, 16%, elevenfold, eightfold and 21%. Four more cases have no calculated rate. Nearly all the rates are of silanes and germanes, and none is of Mo, W, Ru, Rh or Ir, nor of an exchange between centres, a silylation, an addition to an oxo or a transfer of O.", "In 47 random cases with a rate, most of them small, a separate search from other random starts gave one over ten times higher in 1 (2%), by 300,000 times, and over ten times lower in 2.", "DFT refines only the potential's lowest saddle for a stage, unless that fails. "], "molecules": {"RhCp(CO)": {"spin": "singlet", "other_spins_over_it_kJ_mol": {"triplet": {"ωB97M-V": 2.1, "PW6B95-D3(BJ)": 2.7, "PBE0-D3(BJ)": -0.2, "r²SCAN-D4": -1.4}}, "charges_e": ["Rh +0.22"], "dipole_D": 2.07, "symmetry_number": 1}, "H2": {"spin": "singlet", "reacting_bonds": ["H–H 0.76 Å, order 1.00"], "dipole_D": 0.0, "symmetry_number": 2}, "RhH2Cp(CO)": {"spin": "singlet", "reacting_bonds": ["Rh–H 1.55 Å, order 0.86"], "charges_e": ["Rh +0.25"], "dipole_D": 2.27, "symmetry_number": 1}}, "the_parted_bond_in_the_product": "H–H 1.87 Å, order 0.03", "reaction_enthalpy_at_298_K_kJ_mol": {"ωB97M-V": -154.1, "PW6B95-D3(BJ)": -141.9, "PBE0-D3(BJ)": -158.7, "r²SCAN-D4": -171.1, "CCSD(T)": -161.6, "range": "29.2 kJ/mol, 19% of their mean size", "signs": "agree"}, "of_which_zero_point_kJ_mol": 20.9, "reaction_entropy_at_298_K_J_mol_K": -131.0, "ωB97M-V_reaction_free_energy_at_1_bar_kJ_mol": {"100 °C": -105.1, "200 °C": -91.6, "300 °C": -77.9, "400 °C": -64.1}, "paths": [{"whole_spin": "singlet", "tries": 80, "path": "The lowest found. A lower one may exist.", "stages": [{"no_barrier": "On the potential the free reactants can fall together into the product with no barrier. ωB97X-D3(BJ) single points at 26 places on that approach, from +5 to -170 kJ/mol over those molecules in their lowest spins, show none over 4 kJ/mol, though one between two of them wouldn't show, and that functional and basis tend to bind more than ωB97M-V does."}]}], "rates": {"no_saddle": "The methods enter only by the reaction's free energy, so their agreement says nothing of the rate's error.", "°C": [100, 200, 300, 400], "log10_rate_constant_cm3_per_molecule_and_s": {"hard spheres": [-8.8, -8.8, -8.7, -8.7]}, "ωB97M-V_log10_chance_per_collision": [0.0, 0.0, 0.0, 0.0], "ωB97M-V_limited_at_300_°C_by": "the reactants' meeting, so this is only a ceiling, and the need to line up can make the real rate far lower"}, "doubts": ["A single product has to lose its energy in collisions, so at a reactor's low pressure the rate can be far lower, or the product may fall apart in another way."], "run_times": ["search over shapes, conformers and spins, with the learned potential OrbMol-v2, 3 runs (2 to 15 atoms): 12 to 69 s each on 4 vCPUs (Intel Xeon).", "ωB97X-D3(BJ) relaxations and vibrations, and single points in four functionals, in PySCF, 2 runs (13 to 15 atoms): 646 to 1,894 s each on 8 vCPUs (AMD EPYC).", "ωB97X-D3(BJ) relaxations and vibrations, and single points in four functionals, in PySCF (2 atoms): 8 s on 4 vCPUs (AMD EPYC).", "search for a reaction's path, with the learned potential OrbMol-v2 (15 atoms): 618 s on 16 vCPUs (AMD EPYC).", "ωB97X-D3(BJ) single points along a path, in PySCF (15 atoms): 652 s on 8 vCPUs (Intel Xeon).", "CCSD(T) in a triple-zeta basis, and MP2 in that and a quadruple-zeta one, in PySCF (13 atoms): 2,704 s on 16 vCPUs (Intel Xeon).", "CCSD(T) in a triple-zeta basis, and MP2 in that and a quadruple-zeta one, in PySCF (2 atoms): 4 s on 4 vCPUs (AMD EPYC).", "CCSD(T) in a triple-zeta basis, and MP2 in that and a quadruple-zeta one, in PySCF (15 atoms): 2,186 s on 32 vCPUs (AMD EPYC)."]}